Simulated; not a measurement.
{"material": "F-43m AlAs(110) on Pca2₁ HfO₂(110)", "family": "junctions of semiconductors and insulators", "design": {"substrate": "HfO2 Pca2_1", "film": "AlAs", "fit": 1}, "method": "One abrupt interface between two stoichiometric slabs in vacuum, at 0 K, with the film strained to the substrate. Indices are on the axes of each space group's standard setting. Each crystal was relaxed beforehand in r²SCAN+rVV10 in VASP. The learned potential PET-MAD ranked its faces and endings, and with D3 chose the arrangement, and but for magnetic metals and some other magnets set the film's thinning and inner displacements and each slab's far face, which DFT holds as they are. r²SCAN+rVV10 in our DFT code (PAW, 480 eV, dipole correction) relaxed up to 6 Å on each side of the interface, and the same atoms of each slab alone, for up to three pairs of endings. The values are those of the pair with the highest work of separation less the cost of its two cuts, which is the potential's less what the bare slabs gain in DFT. Band edges are those of the unstrained bulk crystals in HSE06, plus any spin–orbit shift from r²SCAN in VASP, lined up by the atoms' potentials in each slab's middle, and followed to the interface along any field there.", "check_against_measurements": {"summary": "The valence offsets were compared with published measurements on 103 pairs, whatever face was measured, and the conduction offsets on 40, many of them derived from measured gaps. They were 0.91 and 0.93 eV off (root mean square). Half of the valence offsets were within 0.38 eV, but 19 missed by over 1 eV, and the worst by 3.9 eV. Sorted afterwards, those with a face that is said to be made neutral by a partly filled plane, or with a warning of a field, did no better than predicting no change, and those with a gap of over 6 eV were about 1.2 eV off. The work and the dipole are unchecked. About a fifth of the library was added after this comparison: most of its magnets, ordered alloys and semimetals, every crystal of over 24 atoms, and those with Pr, Nd or a noble gas.", "properties": {"valence offset": {"bar": "missed, with a mean error in a change of 0.92 eV, against a bar of 0.35 and 1.76 for predicting no change", "least_change_taken_as_resolved": "0.95 eV"}, "conduction offset": {"bar": "missed, with a mean error in a change of 0.70 eV, against a bar of 0.35 and 1.42 for predicting no change", "least_change_taken_as_resolved": "0.95 eV"}}}, "known_limit": "Our DFT code often warns that a k-mesh, which is shifted off Γ, lacks the crystal's symmetry. For 107 bulk crystals with that warning, the HSE06 gaps were within 0.1 eV of VASP's. Its effect on the slabs is untested.", "warnings": ["Nothing tests how far the two crystals would react in time, or whether this interface could be grown. Other faces, endings or oxygen contents can give very different values."], "substrate": {"formula": "HfO2", "space_group": "Pca2_1", "lattice_lengths_A": [5.223, 5.015, 5.037], "face": "(110)", "cells_in_the_ending": 1, "outer_planes_before_relaxing": "HfO₃, Hf at 0.4 Å, O at 0.9 Å, O at 1.3 Å", "on_the_relaxed_bare_face": "each element's outermost atom lies at a depth of 0.0 Å for O and 0.4 Å for Hf", "hse06_gap_eV": 6.04, "r2scan_rvv10_gap_without_spin_orbit_coupling_eV": 4.95, "spin_orbit_coupling_included": true, "bare_ionisation_energy_eV": 7.11, "bare_electron_affinity_eV": 1.07}, "film": {"formula": "AlAs", "space_group": "F-43m", "lattice_lengths_A": [5.667, 5.667, 5.667], "face": "(110)", "cells_in_the_ending": 1, "outer_planes_before_relaxing": "AlAs, AlAs at 2.0 Å", "on_the_relaxed_bare_face": "each element's outermost atom lies at a depth of 0.0 Å for As and 0.7 Å for Al", "note": "The lattice lengths are the unstrained crystal's, and the bare levels the strained film's.", "hse06_gap_eV": 1.98, "r2scan_rvv10_gap_without_spin_orbit_coupling_eV": 1.76, "spin_orbit_coupling_included": true, "bare_ionisation_energy_eV": 5.9, "bare_electron_affinity_eV": 3.92}, "fit": "3 cells of AlAs(110) on 2 of HfO₂(110), with [1-1-2] along [1-10], in 72.9 Å² and 174 atoms; the film is strained by +4.3% and +2.6% in the plane and −1.7% along its normal", "values": {"valence_offset_eV": 3.28, "conduction_offset_eV": -0.78, "work_of_separation_J_per_m2": 1.34, "shortest_distance_across_A": 1.78, "interface_dipole_eV": 2.07, "alignment": "straddling (type I), with the lower conduction edge in AlAs and the higher valence edge in AlAs"}, "standard_errors": {}, "definitions": {"valence_offset_eV": "The film's valence edge less the substrate's.", "conduction_offset_eV": "The film's conduction edge less the substrate's.", "work_of_separation_J_per_m2": "The energy to part the interface into two relaxed slabs, with the film still strained.", "shortest_distance_across_A": "The shortest distance between an atom of the substrate and one of the film.", "interface_dipole_eV": "How far joining raises the film's levels against the substrate's, from where a common vacuum level puts them."}, "search": ["the learned potential PET-MAD, with D3's dispersion, relaxed 64 placings of 2 pairs of endings, and has a work of separation of 1.42 J/m² for this one", "HfO₂ ends, before relaxing and in one cell of its face, in HfO₃, Hf at 0.4 Å, O at 0.9 Å, O at 1.3 Å", "AlAs ends, before relaxing and in one cell of its face, in AlAs, AlAs at 2.0 Å"], "other_endings": ["in the same DFT with HfO₂ ending in O, Hf₂O at 0.6 Å, O₂ at 0.9 Å, HfO₃ at 2.4 Å, which ranks 0.22 J/m² behind: valence offset +2.97 eV, conduction offset −1.09 eV, dipole +1.70 eV and work of separation 1.25 J/m², with a bare ionisation energy of 7.18 eV for HfO₂ and Al–O nearest across (its joined cell's furthest atom, of O, moved 1.58 Å; less sure, for a rearranged joined cell and the start of a reaction or of mixing)"], "bonding": "shortest distance across 1.78 Å (Al–O, the film's atom first); contacts within 1.17 times their covalent radii and 0.7 Å of both atoms' shortest: Al–O 4.1 per nm² at 1.78–1.83 Å, As–Hf 4.1 per nm² at 2.75–2.76 Å", "structure": {"cell_A": [[0.0, 7.24, 0.0], [-10.074, 0.0, 0.0], [0.0, 0.0, 48.0]], "symbols": "O O O Hf Hf O O Hf Hf O O O O O O Hf Hf O O Hf Hf O O O O O O Hf Hf O O Hf Hf O O O O O O Hf Hf O O Hf Hf O O O O O O Hf Hf O O Hf Hf O O O O O O Hf Hf O O Hf Hf O O O O O O Hf Hf O O Hf Hf O O O O O O Hf Hf O O Hf Hf O O O O O O Hf Hf O O Hf Hf O O O O O O Hf Hf O O Hf Hf O O O Al As Al As Al As Al As Al As Al As Al As Al As Al As Al As Al As Al As Al As Al As Al As Al As Al As Al As Al As Al As Al As Al As Al As Al As Al As Al As Al As", "substrate_atoms": 120, "positions_from_the_learned_potential_A": [[-3.82, 3.31, 6.72], [-1.64, 0.47, 6.75], [-1.22, 3.24, 6.89], [-5.0, 4.9, 7.16], [-5.1, 1.58, 7.19], [-4.19, 6.81, 7.24], [-1.77, 5.32, 8.05], [-2.51, 3.36, 8.47], [-2.5, 7.16, 8.49], [-3.76, 1.67, 8.82], [-4.29, 4.51, 8.92], [-1.22, 1.63, 8.93], [-3.78, 6.79, 10.29], [-1.81, 3.94, 10.34], [-1.26, 6.7, 10.43], [-5.02, 1.24, 10.61], [-5.06, 5.04, 10.75], [-4.33, 3.07, 11.2], [-1.82, 1.58, 11.65], [-2.52, 6.87, 12.15], [-2.52, 3.38, 12.28], [-3.78, 5.2, 12.43], [-4.34, 0.69, 12.5], [-1.26, 5.09, 12.54], [-3.78, 3.04, 13.94], [-1.82, 0.19, 13.98], [-1.26, 2.92, 14.05], [-5.03, 4.74, 14.2], [-5.03, 1.25, 14.33], [-4.34, 6.54, 14.83], [-1.82, 5.05, 15.26], [-2.52, 3.11, 15.77], [-2.52, 6.85, 15.9], [-3.78, 1.43, 16.04], [-4.34, 4.16, 16.12], [-1.26, 1.32, 16.15], [-3.78, 6.51, 17.56], [-1.82, 3.67, 17.59], [-1.26, 6.39, 17.67], [-5.03, 0.98, 17.81], [-5.03, 4.72, 17.94], [-4.33, 2.8, 18.48], [-1.74, 1.31, 18.99], [-2.48, 6.6, 19.41], [-2.55, 3.08, 19.53], [-3.77, 4.97, 19.62], [-4.19, 0.53, 19.76], [-1.24, 4.67, 19.87], [-3.74, 3.08, 21.37], [-1.78, 6.97, 21.3], [-1.2, 2.51, 21.63], [-5.13, 4.58, 21.33], [-4.9, 1.04, 21.61], [-4.37, 6.28, 22.05], [-1.58, 4.77, 22.73], [-2.54, 3.02, 23.2], [-2.7, 6.44, 23.2], [-3.38, 1.21, 22.95], [-3.89, 4.41, 23.93], [-1.04, 0.15, 23.85], [-8.86, 3.31, 6.72], [-6.67, 0.47, 6.75], [-6.25, 3.24, 6.89], [-10.04, 4.9, 7.16], [-0.06, 1.58, 7.19], [-9.23, 6.81, 7.24], [-6.81, 5.32, 8.05], [-7.55, 3.36, 8.47], [-7.53, 7.16, 8.49], [-8.8, 1.67, 8.82], [-9.32, 4.51, 8.92], [-6.26, 1.63, 8.93], [-8.82, 6.79, 10.29], [-6.85, 3.94, 10.34], [-6.3, 6.7, 10.43], [-10.05, 1.24, 10.61], [-0.02, 5.04, 10.75], [-9.37, 3.07, 11.2], [-6.86, 1.58, 11.65], [-7.55, 6.87, 12.15], [-7.55, 3.38, 12.28], [-8.81, 5.2, 12.43], [-9.38, 0.69, 12.5], [-6.29, 5.09, 12.54], [-8.81, 3.04, 13.94], [-6.86, 0.19, 13.98], [-6.29, 2.92, 14.05], [-10.07, 4.74, 14.2], [-10.07, 1.25, 14.33], [-9.38, 6.54, 14.83], [-6.86, 5.05, 15.26], [-7.55, 3.11, 15.77], [-7.55, 6.85, 15.9], [-8.81, 1.43, 16.04], [-9.38, 4.16, 16.12], [-6.29, 1.32, 16.15], [-8.81, 6.51, 17.56], [-6.86, 3.67, 17.59], [-6.29, 6.39, 17.67], [-10.07, 0.98, 17.81], [-10.07, 4.72, 17.94], [-9.37, 2.76, 18.42], [-6.87, 1.25, 18.86], [-7.58, 6.57, 19.38], [-7.57, 3.06, 19.43], [-8.82, 4.88, 19.65], [-9.38, 0.37, 19.82], [-6.32, 4.8, 19.72], [-8.76, 2.69, 21.14], [-6.68, 7.02, 21.16], [-6.21, 2.62, 21.09], [-10.02, 4.35, 21.52], [-0.04, 0.77, 21.69], [-9.16, 6.09, 22.08], [-6.66, 4.63, 22.65], [-7.46, 2.65, 22.74], [-7.44, 6.64, 23.02], [-8.69, 1.03, 23.14], [-9.05, 3.71, 23.46], [-6.19, 1.13, 23.29], [-5.14, 5.56, 40.64], [-4.13, 0.46, 41.28], [-4.89, 1.59, 39.24], [-4.04, 3.96, 39.16], [-4.9, 5.22, 37.18], [-4.06, 0.37, 37.2], [-4.89, 1.59, 35.22], [-4.04, 3.98, 35.22], [-4.89, 5.21, 33.26], [-4.04, 0.36, 33.25], [-4.89, 1.59, 31.29], [-4.04, 3.98, 31.29], [-4.93, 5.2, 29.34], [-4.06, 0.32, 29.32], [-4.97, 1.45, 27.29], [-4.11, 3.81, 27.47], [-4.71, 4.99, 25.45], [-3.8, 7.22, 25.66], [-8.5, 3.14, 40.64], [-7.49, 5.28, 41.28], [-8.25, 6.41, 39.24], [-7.4, 1.55, 39.16], [-8.26, 2.81, 37.18], [-7.41, 5.2, 37.2], [-8.25, 6.42, 35.22], [-7.4, 1.56, 35.22], [-8.25, 2.8, 33.26], [-7.4, 5.18, 33.25], [-8.25, 6.42, 31.29], [-7.4, 1.56, 31.29], [-8.19, 2.79, 29.23], [-7.4, 5.2, 29.35], [-8.13, 6.59, 27.44], [-7.47, 1.72, 27.1], [-8.94, 3.67, 25.22], [-7.23, 5.43, 25.5], [-1.79, 0.73, 40.64], [-0.77, 2.87, 41.28], [-1.53, 4.0, 39.24], [-0.68, 6.38, 39.16], [-1.54, 0.4, 37.18], [-0.7, 2.79, 37.2], [-1.54, 4.01, 35.22], [-0.68, 6.39, 35.22], [-1.54, 0.39, 33.26], [-0.68, 2.77, 33.25], [-1.54, 4.01, 31.29], [-0.68, 6.39, 31.29], [-1.54, 0.4, 29.31], [-0.65, 2.76, 29.36], [-1.66, 4.07, 27.55], [-0.55, 6.35, 27.43], [-1.33, 0.46, 25.57], [-1.11, 2.87, 25.57]], "relaxed_positions_A": [[-3.82, 3.31, 6.72], [-1.64, 0.47, 6.75], [-1.22, 3.24, 6.89], [-5.0, 4.9, 7.16], [-5.1, 1.58, 7.19], [-4.19, 6.81, 7.24], [-1.77, 5.32, 8.05], [-2.51, 3.36, 8.47], [-2.5, 7.16, 8.49], [-3.76, 1.67, 8.82], [-4.29, 4.51, 8.92], [-1.22, 1.63, 8.93], [-3.78, 6.79, 10.29], [-1.81, 3.94, 10.34], [-1.26, 6.7, 10.43], [-5.02, 1.24, 10.61], [-5.06, 5.04, 10.75], [-4.33, 3.07, 11.2], [-1.82, 1.58, 11.65], [-2.52, 6.87, 12.15], [-2.52, 3.38, 12.28], [-3.78, 5.2, 12.43], [-4.34, 0.69, 12.5], [-1.26, 5.09, 12.54], [-3.78, 3.04, 13.94], [-1.82, 0.19, 13.98], [-1.26, 2.92, 14.05], [-5.03, 4.74, 14.2], [-5.03, 1.25, 14.33], [-4.34, 6.54, 14.83], [-1.82, 5.05, 15.26], [-2.52, 3.11, 15.77], [-2.52, 6.85, 15.9], [-3.78, 1.43, 16.04], [-4.34, 4.16, 16.12], [-1.26, 1.32, 16.15], [-3.78, 6.51, 17.56], [-1.82, 3.67, 17.59], [-1.26, 6.39, 17.67], [-5.03, 0.98, 17.81], [-5.03, 4.72, 17.94], [-4.34, 2.79, 18.47], [-1.76, 1.31, 18.96], [-2.48, 6.59, 19.42], [-2.55, 3.08, 19.56], [-3.77, 4.97, 19.6], [-4.21, 0.52, 19.74], [-1.23, 4.66, 19.86], [-3.75, 3.07, 21.34], [-1.79, 6.96, 21.28], [-1.2, 2.51, 21.62], [-5.13, 4.58, 21.32], [-4.9, 1.03, 21.6], [-4.36, 6.28, 22.02], [-1.6, 4.76, 22.73], [-2.55, 3.02, 23.21], [-2.72, 6.43, 23.22], [-3.37, 1.2, 22.9], [-3.92, 4.38, 23.92], [-1.03, 0.15, 23.79], [-8.86, 3.31, 6.72], [-6.67, 0.47, 6.75], [-6.25, 3.24, 6.89], [-10.04, 4.9, 7.16], [-0.06, 1.58, 7.19], [-9.23, 6.81, 7.24], [-6.81, 5.32, 8.05], [-7.55, 3.36, 8.47], [-7.53, 7.16, 8.49], [-8.8, 1.67, 8.82], [-9.32, 4.51, 8.92], [-6.26, 1.63, 8.93], [-8.82, 6.79, 10.29], [-6.85, 3.94, 10.34], [-6.3, 6.7, 10.43], [-10.05, 1.24, 10.61], [-0.02, 5.04, 10.75], [-9.37, 3.07, 11.2], [-6.86, 1.58, 11.65], [-7.55, 6.87, 12.15], [-7.55, 3.38, 12.28], [-8.81, 5.2, 12.43], [-9.38, 0.69, 12.5], [-6.29, 5.09, 12.54], [-8.81, 3.04, 13.94], [-6.86, 0.19, 13.98], [-6.29, 2.92, 14.05], [-10.07, 4.74, 14.2], [-10.07, 1.25, 14.33], [-9.38, 6.54, 14.83], [-6.86, 5.05, 15.26], [-7.55, 3.11, 15.77], [-7.55, 6.85, 15.9], [-8.81, 1.43, 16.04], [-9.38, 4.16, 16.12], [-6.29, 1.32, 16.15], [-8.81, 6.51, 17.56], [-6.86, 3.67, 17.59], [-6.29, 6.39, 17.67], [-10.07, 0.98, 17.81], [-10.07, 4.72, 17.94], [-9.37, 2.76, 18.41], [-6.89, 1.25, 18.83], [-7.59, 6.58, 19.4], [-7.57, 3.06, 19.44], [-8.81, 4.88, 19.63], [-9.4, 0.37, 19.82], [-6.31, 4.79, 19.72], [-8.76, 2.71, 21.14], [-6.67, 7.01, 21.15], [-6.21, 2.61, 21.07], [-10.03, 4.34, 21.56], [-0.07, 0.75, 21.73], [-9.15, 6.08, 22.06], [-6.67, 4.64, 22.62], [-7.46, 2.66, 22.74], [-7.44, 6.64, 23.04], [-8.68, 1.03, 23.13], [-9.06, 3.69, 23.47], [-6.18, 1.12, 23.27], [-5.15, 5.56, 40.63], [-4.13, 0.46, 41.28], [-4.9, 1.59, 39.23], [-4.04, 3.97, 39.16], [-4.9, 5.23, 37.18], [-4.06, 0.38, 37.2], [-4.9, 1.6, 35.22], [-4.05, 3.98, 35.22], [-4.9, 5.22, 33.25], [-4.05, 0.36, 33.25], [-4.9, 1.6, 31.28], [-4.05, 3.98, 31.28], [-4.94, 5.2, 29.35], [-4.07, 0.32, 29.31], [-4.96, 1.46, 27.3], [-4.12, 3.81, 27.48], [-4.71, 4.99, 25.45], [-3.81, 7.22, 25.63], [-8.51, 3.15, 40.63], [-7.49, 5.29, 41.28], [-8.25, 6.42, 39.23], [-7.4, 1.56, 39.16], [-8.26, 2.82, 37.18], [-7.42, 5.21, 37.2], [-8.26, 6.43, 35.22], [-7.4, 1.57, 35.22], [-8.26, 2.8, 33.25], [-7.4, 5.19, 33.25], [-8.26, 6.43, 31.28], [-7.4, 1.57, 31.28], [-8.2, 2.8, 29.23], [-7.4, 5.21, 29.34], [-8.14, 6.59, 27.43], [-7.48, 1.74, 27.07], [-8.92, 3.61, 25.25], [-7.23, 5.4, 25.49], [-1.79, 0.73, 40.63], [-0.78, 2.88, 41.28], [-1.54, 4.0, 39.23], [-0.68, 6.38, 39.16], [-1.55, 0.4, 37.18], [-0.7, 2.79, 37.2], [-1.54, 4.01, 35.22], [-0.69, 6.39, 35.22], [-1.54, 0.39, 33.25], [-0.69, 2.77, 33.25], [-1.54, 4.01, 31.28], [-0.69, 6.39, 31.28], [-1.54, 0.39, 29.31], [-0.65, 2.76, 29.36], [-1.67, 4.05, 27.55], [-0.55, 6.34, 27.41], [-1.33, 0.44, 25.54], [-1.11, 2.85, 25.56]], "largest_force_eV_per_A": 0.016}, "run_times": ["structure search with the learned potential PET-MAD and D3 (174 atoms): 393 s on 16 vCPUs (Intel Xeon).", "r²SCAN+rVV10 potentials and edges of a bulk crystal in our DFT code, 2 runs (2 to 12 atoms): 4 to 10 s each on 16 vCPUs (AMD EPYC, Intel Xeon).", "HSE06 band edges of a bulk crystal in our DFT code, 2 runs (2 to 12 atoms): 6 to 11 s each on 16 vCPUs (AMD EPYC).", "r²SCAN+rVV10 relaxation of a slab in our DFT code, 5 runs (54 to 174 atoms): 22 to 874 s each on 16 vCPUs (AMD EPYC).", "r²SCAN+rVV10 single point of a slab in our DFT code, 5 runs (54 to 174 atoms): 41 to 418 s each on 16 vCPUs (AMD EPYC, Intel Xeon)."]}